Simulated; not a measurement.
{"material": "amorphous Ge₁₃Ga₉Te₇₈", "family": "chalcogenide glasses", "design": {"Ge": 13, "As": 0, "Sb": 0, "Si": 0, "Ga": 9, "chalcogens": {"Te": 100}}, "nominal_atomic_percent": {"Ge": 13, "Ga": 9, "Te": 78.0}, "method": "One small cell of this glass, which a learned potential quenched from the melt. r²SCAN-D3 in the DFT code relaxed the atoms without spin, in a cell whose volume the potential had set, and HSE06 was run on the result. A gap lies between a cell's highest filled and lowest empty levels at Γ. The gap without tail states leaves about four orbitals per hundred atoms out of each band. The formation energy is from the elements' crystals, with no correction. The quench is many orders of magnitude faster than any real melt's, and the glass has no hydrogen or pores, so a deposited film may be denser or lighter. This composition may crystallise or unmix when it is really melted. In tests r²SCAN-D3 lowered the potential's resting cells by 20 to 75 meV/atom, so the potential's structures are approximate.", "check_against_measurements": "None of these values has been checked against measurements.", "atoms_in_the_cell": {"Ga": 8, "Ge": 10, "Te": 63}, "shows_crystalline_order": false, "formation_energy_ev_per_atom": -0.001, "r2scan_gap_ev": 0.448, "r2scan_gap_without_tail_states_ev": 0.993, "hse06_gap_ev": 0.745, "hse06_gap_without_tail_states_ev": 1.354, "relaxation": {"converged": true, "steps": 22, "energy_change_ev": -3.216, "largest_force_left_ev_per_angstrom": 0.041}, "structure_from_the_learned_potential": {"cubic_cell_side_angstrom": 14.202, "positions_angstrom": {"Ga": [[2.336, 9.85, 13.551], [2.767, 13.491, 6.608], [13.402, 12.858, 8.567], [5.86, 7.837, 8.678], [1.792, 11.646, 3.141], [6.963, 5.108, 11.01], [8.328, 1.734, 10.753], [1.997, 6.235, 4.224]], "Ge": [[11.919, 4.709, 6.284], [8.054, 6.367, 6.442], [3.493, 1.248, 3.768], [13.003, 9.987, 11.59], [10.906, 13.414, 11.794], [10.434, 7.009, 3.685], [9.59, 7.731, 12.337], [5.175, 12.982, 5.884], [10.759, 1.186, 13.3], [2.127, 8.655, 4.851]], "Te": [[10.993, 10.719, 3.707], [9.367, 4.021, 6.386], [2.682, 1.525, 7.936], [5.518, 13.459, 10.506], [7.18, 4.412, 13.517], [11.446, 4.863, 0.587], [1.326, 13.992, 4.352], [12.994, 3.875, 8.523], [2.82, 0.242, 13.726], [5.602, 13.87, 3.333], [13.453, 13.237, 11.181], [1.883, 8.306, 7.474], [1.789, 4.923, 13.374], [10.875, 13.507, 5.752], [12.184, 7.666, 12.999], [10.187, 11.469, 13.406], [1.503, 11.7, 7.982], [8.017, 7.769, 4.25], [14.196, 5.336, 2.834], [8.752, 1.097, 0.762], [7.308, 1.747, 4.595], [13.37, 3.32, 4.526], [13.072, 1.549, 0.286], [11.463, 11.184, 7.89], [5.481, 6.087, 6.795], [2.857, 13.307, 11.151], [6.83, 0.556, 7.004], [6.683, 0.834, 12.634], [7.888, 6.982, 0.03], [6.773, 10.956, 6.599], [3.644, 2.954, 5.779], [11.998, 7.27, 5.808], [3.286, 4.735, 9.747], [4.408, 7.059, 1.142], [11.232, 8.657, 1.805], [1.786, 7.936, 1.087], [8.791, 10.081, 11.488], [9.361, 6.077, 10.215], [4.234, 5.119, 3.247], [13.284, 5.994, 10.347], [0.009, 10.005, 4.172], [12.777, 0.779, 7.099], [5.688, 11.839, 0.329], [3.917, 10.363, 3.954], [12.475, 13.558, 1.941], [1.323, 9.205, 11.251], [7.321, 10.069, 1.726], [9.961, 4.549, 2.822], [1.648, 5.635, 6.808], [9.378, 13.77, 9.731], [3.409, 3.101, 12.008], [4.953, 10.29, 8.515], [1.373, 12.046, 0.523], [12.405, 8.903, 9.175], [3.321, 2.761, 1.689], [8.527, 8.202, 8.425], [4.874, 6.827, 10.949], [10.5, 0.839, 3.233], [8.443, 11.915, 3.444], [10.351, 3.141, 11.652], [4.869, 9.847, 12.831], [6.768, 3.194, 9.281], [13.701, 3.872, 12.278]]}}, "structure_relaxed_by_dft": {"cubic_cell_side_angstrom": 14.202, "positions_angstrom": {"Ga": [[2.073, 9.836, 13.471], [3.007, 13.471, 6.433], [13.514, 12.668, 8.343], [6.106, 8.172, 8.886], [1.86, 11.632, 2.981], [6.905, 4.846, 11.228], [8.175, 1.511, 10.734], [1.909, 6.251, 4.134]], "Ge": [[11.998, 4.495, 6.153], [7.694, 6.174, 6.586], [3.68, 1.49, 3.718], [13.137, 10.001, 11.665], [10.824, 13.15, 11.793], [10.456, 6.975, 3.711], [9.372, 7.561, 12.535], [5.498, 13.192, 5.755], [10.684, 1.008, 13.174], [2.058, 8.715, 4.63]], "Te": [[11.0, 10.832, 4.061], [9.338, 3.946, 6.798], [2.761, 1.458, 7.818], [5.54, 12.667, 10.389], [7.091, 4.252, 13.737], [11.579, 4.601, 0.346], [1.669, 14.038, 4.161], [12.934, 3.721, 8.479], [3.208, 13.833, 13.737], [5.886, 0.067, 3.354], [13.408, 12.771, 11.022], [2.276, 8.219, 7.323], [1.829, 5.048, 13.194], [10.662, 14.146, 6.394], [11.759, 7.236, 13.553], [10.145, 11.331, 13.537], [1.856, 11.778, 8.111], [8.038, 7.602, 4.441], [14.111, 5.456, 2.714], [8.651, 0.721, 0.615], [7.694, 2.448, 4.95], [13.432, 3.327, 4.273], [12.768, 1.346, 0.475], [11.583, 11.076, 7.671], [5.039, 6.99, 6.781], [2.68, 13.033, 10.719], [7.006, 0.731, 7.035], [6.689, 1.265, 12.953], [7.526, 7.024, 0.074], [7.183, 11.139, 5.948], [3.525, 3.154, 5.743], [11.961, 7.071, 5.888], [3.536, 5.277, 9.486], [4.224, 7.488, 0.799], [11.187, 8.878, 2.022], [1.504, 8.138, 1.217], [8.792, 9.925, 11.608], [9.341, 5.882, 10.443], [4.149, 5.274, 2.971], [13.494, 6.068, 10.033], [0.061, 10.449, 4.516], [13.269, 0.74, 7.0], [5.514, 11.841, 0.726], [3.93, 10.35, 3.832], [12.081, 13.325, 2.13], [1.371, 9.065, 11.148], [7.481, 9.925, 1.636], [9.82, 4.76, 2.536], [1.499, 5.616, 6.682], [8.932, 13.283, 9.957], [3.387, 3.489, 11.557], [5.349, 10.661, 8.443], [1.188, 12.115, 0.391], [12.228, 8.934, 9.331], [3.27, 2.966, 1.64], [8.711, 7.884, 8.47], [5.252, 6.949, 11.049], [10.375, 0.764, 3.764], [8.388, 11.876, 3.414], [10.395, 2.779, 11.317], [4.715, 9.842, 13.197], [6.502, 3.025, 9.432], [13.695, 4.1, 12.095]]}}, "run_times": ["a learned potential's quench at 0.5 K/ps in LAMMPS, 4 melts to a run, 4 runs (400 atoms): 4,289 to 4,392 s each on 4 vCPUs (Intel Xeon).", "a learned potential's quench of 6 small cells in LAMMPS (81 atoms): 210 s on 4 vCPUs (AMD EPYC).", "r²SCAN-D3 relaxation, 6 runs (79 to 81 atoms): 322 to 779 s each on 16 vCPUs (AMD EPYC, Intel Xeon).", "r²SCAN-D3 single point, 6 runs (79 to 81 atoms): 10 to 23 s each on 16 vCPUs (AMD EPYC, Intel Xeon).", "HSE06 single point, 6 runs (79 to 81 atoms): 27 to 74 s each on 16 vCPUs (AMD EPYC, Intel Xeon)."]}